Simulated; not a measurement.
{"material": "F-43m BP(110) on R-3m AgInO₂(01-12)", "family": "junctions of semiconductors and insulators", "design": {"substrate": "AgInO2", "film": "BP", "fit": 1}, "method": "One abrupt interface between two stoichiometric slabs in vacuum, at 0 K, with the film strained to the substrate. Indices are on the axes of each space group's standard setting. Each crystal was relaxed beforehand in r²SCAN+rVV10 in VASP. The learned potential PET-MAD ranked its faces and endings, and with D3 chose the arrangement, and but for magnetic metals and some other magnets set the film's thinning and inner displacements and each slab's far face, which DFT holds as they are. r²SCAN+rVV10 in our DFT code (PAW, 480 eV, dipole correction) relaxed up to 6 Å on each side of the interface, and the same atoms of each slab alone, for up to three pairs of endings. The values are those of the pair with the highest work of separation less the cost of its two cuts, which is the potential's less what the bare slabs gain in DFT. Band edges are those of the unstrained bulk crystals in HSE06, plus any spin–orbit shift from r²SCAN in VASP, lined up by the atoms' potentials in each slab's middle, and followed to the interface along any field there.", "check_against_measurements": {"summary": "The valence offsets were compared with published measurements on 103 pairs, whatever face was measured, and the conduction offsets on 40, many of them derived from measured gaps. They were 0.91 and 0.93 eV off (root mean square). Half of the valence offsets were within 0.38 eV, but 19 missed by over 1 eV, and the worst by 3.9 eV. Sorted afterwards, those with a face that is said to be made neutral by a partly filled plane, or with a warning of a field, did no better than predicting no change, and those with a gap of over 6 eV were about 1.2 eV off. The work and the dipole are unchecked. About a fifth of the library was added after this comparison: most of its magnets, ordered alloys and semimetals, every crystal of over 24 atoms, and those with Pr, Nd or a noble gas.", "properties": {"valence offset": {"bar": "missed, with a mean error in a change of 0.92 eV, against a bar of 0.35 and 1.76 for predicting no change", "least_change_taken_as_resolved": "0.95 eV"}, "conduction offset": {"bar": "missed, with a mean error in a change of 0.70 eV, against a bar of 0.35 and 1.42 for predicting no change", "least_change_taken_as_resolved": "0.95 eV"}}}, "known_limit": "Our DFT code often warns that a k-mesh, which is shifted off Γ, lacks the crystal's symmetry. For 107 bulk crystals with that warning, the HSE06 gaps were within 0.1 eV of VASP's. Its effect on the slabs is untested.", "warnings": ["Nothing tests how far the two crystals would react in time, or whether this interface could be grown. Other faces, endings or oxygen contents can give very different values."], "caution": "Some of these results are doubtful; see the notes after them.", "substrate": {"formula": "AgInO2", "space_group": "R-3m", "lattice_lengths_A": [3.275, 3.275, 18.912], "face": "(01-12)", "cells_in_the_ending": 1, "outer_planes_before_relaxing": "O, AgIn at 0.6 Å, O at 1.2 Å, O at 2.7 Å", "on_the_relaxed_bare_face": "each element's outermost atom lies at a depth of 0.0 Å for O, 0.6 Å for In and 0.7 Å for Ag", "hse06_gap_eV": 1.62, "r2scan_rvv10_gap_without_spin_orbit_coupling_eV": 0.7, "spin_orbit_coupling_included": true, "bare_ionisation_energy_eV": 6.28, "bare_electron_affinity_eV": 4.66}, "film": {"formula": "BP", "space_group": "F-43m", "lattice_lengths_A": [4.527, 4.527, 4.527], "face": "(110)", "cells_in_the_ending": 1, "outer_planes_before_relaxing": "BP, BP at 1.6 Å", "on_the_relaxed_bare_face": "each element's outermost atom lies at a depth of 0.0 Å for P and 0.5 Å for B", "note": "The lattice lengths are the unstrained crystal's, and the bare levels the strained film's.", "hse06_gap_eV": 1.95, "r2scan_rvv10_gap_without_spin_orbit_coupling_eV": 1.38, "spin_orbit_coupling_included": false, "bare_ionisation_energy_eV": 6.07, "bare_electron_affinity_eV": 4.12}, "fit": "3 cells of BP(110) on 2 of AgInO₂(01-12), with [1-10] along [2-1-10], in 43.1 Å² and 156 atoms; the film is strained by +2.3% and −3.1% in the plane and +0.7% along its normal", "values": {"valence_offset_eV": 1.09, "conduction_offset_eV": 1.42, "work_of_separation_J_per_m2": 2.09, "shortest_distance_across_A": 1.41, "interface_dipole_eV": 0.87, "alignment": "staggered (type II), with the lower conduction edge in AgInO₂ and the higher valence edge in BP"}, "standard_errors": {"valence_offset_eV": 0.2, "conduction_offset_eV": 0.2, "interface_dipole_eV": 0.2}, "definitions": {"valence_offset_eV": "The film's valence edge less the substrate's.", "conduction_offset_eV": "The film's conduction edge less the substrate's.", "work_of_separation_J_per_m2": "The energy to part the interface into two relaxed slabs, with the film still strained.", "shortest_distance_across_A": "The shortest distance between an atom of the substrate and one of the film.", "interface_dipole_eV": "How far joining raises the film's levels against the substrate's, from where a common vacuum level puts them.", "standard_errors": "Rough allowances for tied endings, a field in a slab, charge in r²SCAN's bands or a semimetal's gap on the k-mesh. They aren't statistical, and leave out the method's own error."}, "search": ["the learned potential PET-MAD, with D3's dispersion, relaxed 32 placings, and has a work of separation of 2.08 J/m² for this one", "AgInO₂ ends, before relaxing and in one cell of its face, in O, AgIn at 0.6 Å, O at 1.2 Å, O at 2.7 Å", "BP ends, before relaxing and in one cell of its face, in BP, BP at 1.6 Å"], "other_endings": [], "bonding": "shortest distance across 1.41 Å (B–O, the film's atom first); contacts within 1.17 times their covalent radii and 0.7 Å of both atoms' shortest: B–O 4.6 per nm² at 1.41–1.48 Å, B–Ag 2.3 per nm² at 2.39 Å, P–In 4.6 per nm² at 2.50–2.70 Å, P–Ag 2.3 per nm² at 2.51 Å", "structure": {"cell_A": [[3.275, 0.0, 0.0], [0.0, 13.163, 0.0], [0.0, 0.0, 60.48]], "symbols": "O Ag In O O Ag In O O Ag In O O Ag In O O Ag In O O Ag In O O Ag In O O Ag In O O Ag In O O Ag In O O Ag In O O Ag In O O Ag In O O Ag In O O Ag In O O Ag In O O Ag In O O Ag In O B P B P B P B P B P B P B P B P B P B P B P B P B P B P B P B P B P B P B P B P B P B P B P B P B P B P B P B P B P B P B P B P B P B P B P B P B P B P B P B P B P B P", "substrate_atoms": 72, "positions_from_the_learned_potential_A": [[3.27, 2.05, 7.39], [0.0, 0.08, 8.08], [1.64, 3.17, 8.03], [3.28, 4.59, 8.49], [1.64, 2.88, 10.16], [1.64, 0.89, 10.75], [0.0, 4.2, 10.66], [1.64, 5.47, 11.28], [0.0, 3.68, 12.79], [0.0, 1.69, 13.39], [1.64, 4.98, 13.39], [0.0, 6.29, 13.99], [1.64, 4.49, 15.51], [1.64, 2.51, 16.11], [0.0, 5.8, 16.11], [1.64, 0.52, 16.7], [0.0, 5.31, 18.23], [0.0, 3.32, 18.82], [1.64, 0.03, 18.82], [0.0, 1.33, 19.42], [1.64, 6.12, 20.94], [1.64, 4.14, 21.54], [0.0, 0.85, 21.54], [1.64, 2.15, 22.14], [0.0, 0.36, 23.66], [0.0, 4.95, 24.26], [1.64, 1.66, 24.26], [0.0, 2.96, 24.85], [1.62, 1.14, 26.29], [1.62, 5.63, 27.09], [3.25, 2.51, 26.95], [1.6, 3.63, 27.77], [3.23, 1.4, 28.74], [0.01, 12.44, 28.71], [1.59, 2.15, 29.85], [3.21, 3.27, 30.62], [3.27, 8.63, 7.39], [0.0, 6.66, 8.08], [1.64, 9.75, 8.03], [3.28, 11.18, 8.49], [1.64, 9.46, 10.16], [1.64, 7.47, 10.75], [0.0, 10.78, 10.66], [1.64, 12.05, 11.28], [0.0, 10.26, 12.79], [0.0, 8.27, 13.39], [1.64, 11.56, 13.39], [0.0, 12.87, 13.99], [1.64, 11.08, 15.51], [1.64, 9.09, 16.11], [0.0, 12.38, 16.11], [1.64, 7.1, 16.7], [0.0, 11.89, 18.23], [0.0, 9.9, 18.82], [1.64, 6.61, 18.82], [0.0, 7.92, 19.42], [1.64, 12.71, 20.94], [1.64, 10.72, 21.54], [0.0, 7.43, 21.54], [1.64, 8.73, 22.14], [0.0, 6.94, 23.66], [0.0, 11.53, 24.26], [1.64, 8.24, 24.26], [0.0, 9.55, 24.85], [1.66, 7.69, 26.42], [1.65, 12.22, 26.54], [0.02, 8.96, 27.03], [1.68, 10.37, 27.64], [0.06, 8.63, 29.18], [0.66, 6.78, 30.38], [1.68, 9.96, 29.8], [0.01, 11.37, 30.63], [1.59, 6.1, 52.62], [3.23, 7.01, 53.09], [3.24, 8.05, 51.34], [1.6, 4.74, 51.32], [1.59, 5.86, 49.69], [3.23, 6.95, 49.71], [3.23, 8.05, 48.09], [1.59, 4.75, 48.09], [1.59, 5.85, 46.48], [3.23, 6.95, 46.48], [3.23, 8.05, 44.87], [1.59, 4.75, 44.87], [1.59, 5.85, 43.26], [3.23, 6.95, 43.26], [3.23, 8.05, 41.65], [1.59, 4.75, 41.65], [1.59, 5.85, 40.03], [3.23, 6.95, 40.03], [3.23, 8.05, 38.42], [1.59, 4.75, 38.42], [1.59, 5.84, 36.82], [3.23, 6.93, 36.84], [3.23, 8.09, 35.29], [1.59, 4.7, 35.23], [1.59, 5.87, 33.72], [3.24, 6.91, 33.77], [0.03, 8.02, 32.26], [1.52, 5.04, 31.99], [1.59, 1.71, 52.62], [3.23, 2.63, 53.09], [3.24, 3.66, 51.34], [1.6, 0.35, 51.32], [1.59, 1.47, 49.69], [3.23, 2.56, 49.71], [3.23, 3.66, 48.09], [1.59, 0.36, 48.09], [1.59, 1.47, 46.48], [3.23, 2.56, 46.48], [3.23, 3.66, 44.87], [1.59, 0.36, 44.87], [1.59, 1.47, 43.26], [3.23, 2.56, 43.26], [3.23, 3.66, 41.65], [1.59, 0.36, 41.65], [1.59, 1.47, 40.03], [3.23, 2.56, 40.03], [3.23, 3.66, 38.42], [1.59, 0.36, 38.42], [1.59, 1.45, 36.79], [3.23, 2.54, 36.8], [3.23, 3.61, 35.18], [1.59, 0.4, 35.12], [1.58, 1.47, 33.44], [3.21, 2.61, 33.48], [3.18, 3.91, 31.88], [1.61, 0.33, 31.81], [1.59, 10.49, 52.62], [3.23, 11.4, 53.09], [3.24, 12.44, 51.34], [1.6, 9.12, 51.32], [1.59, 10.25, 49.69], [3.23, 11.34, 49.71], [3.23, 12.44, 48.09], [1.59, 9.14, 48.09], [1.59, 10.24, 46.48], [3.23, 11.33, 46.48], [3.23, 12.44, 44.87], [1.59, 9.14, 44.87], [1.59, 10.24, 43.26], [3.23, 11.33, 43.26], [3.23, 12.44, 41.65], [1.59, 9.14, 41.65], [1.59, 10.24, 40.03], [3.23, 11.33, 40.03], [3.23, 12.44, 38.42], [1.59, 9.14, 38.42], [1.59, 10.28, 36.83], [3.23, 11.37, 36.79], [3.24, 12.46, 35.14], [1.6, 9.17, 35.25], [1.62, 10.25, 33.62], [3.26, 11.33, 33.53], [3.26, 12.33, 31.77], [1.66, 9.0, 32.1]], "relaxed_positions_A": [[3.27, 2.05, 7.39], [0.0, 0.08, 8.08], [1.64, 3.17, 8.03], [3.28, 4.59, 8.49], [1.64, 2.88, 10.16], [1.64, 0.89, 10.75], [0.0, 4.2, 10.66], [1.64, 5.47, 11.28], [0.0, 3.68, 12.79], [0.0, 1.69, 13.39], [1.64, 4.98, 13.39], [0.0, 6.29, 13.99], [1.64, 4.49, 15.51], [1.64, 2.51, 16.11], [0.0, 5.8, 16.11], [1.64, 0.52, 16.7], [0.0, 5.31, 18.23], [0.0, 3.32, 18.82], [1.64, 0.03, 18.82], [0.0, 1.33, 19.42], [1.64, 6.12, 20.94], [1.64, 4.14, 21.54], [0.0, 0.85, 21.54], [1.64, 2.15, 22.14], [0.0, 0.36, 23.66], [0.0, 4.95, 24.26], [1.64, 1.66, 24.26], [0.0, 2.96, 24.85], [1.62, 1.13, 26.28], [1.62, 5.64, 27.1], [3.25, 2.5, 26.94], [1.6, 3.64, 27.75], [3.22, 1.43, 28.74], [0.04, 12.48, 28.78], [1.58, 2.18, 29.84], [3.2, 3.27, 30.64], [3.27, 8.63, 7.39], [0.0, 6.66, 8.08], [1.64, 9.75, 8.03], [3.28, 11.18, 8.49], [1.64, 9.46, 10.16], [1.64, 7.47, 10.75], [0.0, 10.78, 10.66], [1.64, 12.05, 11.28], [0.0, 10.26, 12.79], [0.0, 8.27, 13.39], [1.64, 11.56, 13.39], [0.0, 12.87, 13.99], [1.64, 11.08, 15.51], [1.64, 9.09, 16.11], [0.0, 12.38, 16.11], [1.64, 7.1, 16.7], [0.0, 11.89, 18.23], [0.0, 9.9, 18.82], [1.64, 6.61, 18.82], [0.0, 7.92, 19.42], [1.64, 12.71, 20.94], [1.64, 10.72, 21.54], [0.0, 7.43, 21.54], [1.64, 8.73, 22.14], [0.0, 6.94, 23.66], [0.0, 11.53, 24.26], [1.64, 8.24, 24.26], [0.0, 9.55, 24.85], [1.66, 7.67, 26.41], [1.66, 12.23, 26.6], [0.03, 8.95, 27.03], [1.68, 10.33, 27.62], [0.07, 8.61, 29.19], [0.7, 6.78, 30.38], [1.69, 9.96, 29.77], [-0.0, 11.35, 30.67], [1.59, 6.12, 52.65], [3.23, 7.04, 53.11], [3.23, 8.07, 51.37], [1.59, 4.76, 51.34], [1.59, 5.88, 49.72], [3.23, 6.97, 49.73], [3.23, 8.07, 48.12], [1.59, 4.77, 48.12], [1.59, 5.88, 46.51], [3.23, 6.97, 46.51], [3.23, 8.07, 44.89], [1.59, 4.77, 44.89], [1.59, 5.88, 43.28], [3.23, 6.97, 43.28], [3.23, 8.07, 41.67], [1.59, 4.77, 41.67], [1.59, 5.88, 40.06], [3.23, 6.97, 40.06], [3.23, 8.07, 38.45], [1.59, 4.77, 38.45], [1.59, 5.86, 36.84], [3.23, 6.96, 36.86], [3.23, 8.12, 35.31], [1.59, 4.71, 35.26], [1.58, 5.89, 33.74], [3.23, 6.93, 33.8], [0.04, 8.04, 32.3], [1.49, 5.05, 32.02], [1.59, 1.73, 52.65], [3.23, 2.65, 53.11], [3.23, 3.68, 51.37], [1.59, 0.37, 51.34], [1.59, 1.49, 49.72], [3.23, 2.58, 49.73], [3.23, 3.68, 48.12], [1.59, 0.39, 48.12], [1.59, 1.49, 46.51], [3.23, 2.58, 46.51], [3.23, 3.68, 44.89], [1.59, 0.39, 44.89], [1.59, 1.49, 43.28], [3.23, 2.58, 43.28], [3.23, 3.68, 41.67], [1.59, 0.39, 41.67], [1.59, 1.49, 40.06], [3.23, 2.58, 40.06], [3.23, 3.68, 38.45], [1.59, 0.39, 38.45], [1.59, 1.47, 36.81], [3.23, 2.56, 36.83], [3.22, 3.63, 35.2], [1.58, 0.42, 35.14], [1.57, 1.49, 33.46], [3.19, 2.63, 33.5], [3.16, 3.93, 31.88], [1.6, 0.34, 31.81], [1.59, 10.51, 52.65], [3.23, 11.42, 53.11], [3.23, 12.46, 51.37], [1.59, 9.15, 51.34], [1.59, 10.27, 49.72], [3.23, 11.36, 49.73], [3.23, 12.46, 48.12], [1.59, 9.16, 48.12], [1.59, 10.27, 46.51], [3.23, 11.36, 46.51], [3.23, 12.46, 44.89], [1.59, 9.16, 44.89], [1.59, 10.27, 43.28], [3.23, 11.36, 43.28], [3.23, 12.46, 41.67], [1.59, 9.16, 41.67], [1.59, 10.27, 40.06], [3.23, 11.36, 40.06], [3.23, 12.46, 38.45], [1.59, 9.16, 38.45], [1.59, 10.3, 36.85], [3.23, 11.39, 36.81], [3.23, 12.48, 35.16], [1.59, 9.19, 35.26], [1.62, 10.27, 33.64], [3.25, 11.36, 33.54], [3.25, 12.33, 31.77], [1.67, 9.03, 32.1]], "largest_force_eV_per_A": 0.025}, "notes_on_the_results": {"warnings": ["Alone, the slab of BP has states deep in its gap, as a face that isn't fully reconstructed does. Its bare levels, the dipole and the work may therefore be far from a real surface's, and so may the line-up where the crystals hardly bond.", "In r²SCAN's narrower gaps the two crystals' bands overlap, so charge that passes between them may make the offsets too small.", "The joined cell has rearranged, moving an atom of O in AgInO₂ by 1.4 Å, and another search could end elsewhere.", "The crystals have begun to react or mix, and the values include that. These atoms have lost at least half of their shortest bonds to their own crystal, and are bonded to the other: 1 Ag of AgInO₂ (from O to B)."]}, "run_times": ["structure search with the learned potential PET-MAD and D3 (156 atoms): 351 s on 16 vCPUs (AMD EPYC).", "r²SCAN+rVV10 potentials and edges of a bulk crystal in our DFT code, 2 runs (2 to 4 atoms): 6 to 7 s each on 16 vCPUs (Intel Xeon).", "HSE06 band edges of a bulk crystal in our DFT code, 2 runs (2 to 4 atoms): 6 to 7 s each on 16 vCPUs (AMD EPYC, Intel Xeon).", "r²SCAN+rVV10 relaxation of a slab in our DFT code, 3 runs (72 to 156 atoms): 74 to 453 s each on 16 vCPUs (AMD EPYC).", "r²SCAN+rVV10 single point of a slab in our DFT code, 3 runs (72 to 156 atoms): 36 to 212 s each on 16 vCPUs (AMD EPYC)."]}